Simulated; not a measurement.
{"title": "Diffusion of Ar through ZrSi₂, as an interstitial", "series": ["Ar in silicides, between the sites", "Light impurities in ZrSi₂, between the sites"], "method": "Plane-wave PAW DFT in VASP 6.6.1, in a neutral periodic cell of the ideal crystal, of fixed size, with no spin–orbit coupling. The supercells have no spin, though PBEsol tested the guest's main structures for a moment. The learned potentials PET-MAD-S 1.6 and PET-OMat-S 1.0 proposed structures and shaped the optimiser's steps, and give none of the values. r²SCAN relaxed them with quicker settings: a coarse 2×2×2 k-mesh, a smearing of 0.2 eV, a cutoff of 400 eV, and softer PAW datasets, some with fewer semicore shells. Those also gave the guest's force constants, by central differences with the host held still. Its final energies are single points at 500 eV, with the recommended or harder datasets, on a 4×4×4 mesh in the coarse mesh's density (Harris's energy), extrapolated from a smearing of 0.1 eV to none. For those each structure was given any symmetry that it had within 0.1 Å, and stretched to those datasets' lattice, which was relaxed at 800 eV. r²SCAN+rVV10, PBEsol and RPBE gave single points at those structures on the coarse mesh, stretched to each one's own lattice (for r²SCAN+rVV10 only to first order, by the pressure), and take r²SCAN's correction for the mesh and its force constants. Each relaxed its own gases and elements.", "search": "Between them the potentials found 50 forms and tried 217 paths. r²SCAN's runs on those that could matter numbered 71 for single points, 2 for relaxations and 7 for searches for saddles. Each new saddle that converged was followed down to its ends. Twenty random cases were searched again, harder and from another seed but with the same potentials. They gave no path that was over 0.02 eV (1%) lower. The guest may push out a host atom that stays near, but the crystal has no other defect. In a real film, grain boundaries are often much faster than the lattice.", "definitions": "A migration barrier is the highest saddle of the lowest path found on which the guest can travel without end in those directions, over its lowest form. Directions are on the conventional cell's three axes. The diffusivity is a lone interstitial's, from harmonic transition-state theory for each hop found, summed over the crystal's network of them. It counts only the guest's own vibrations, and leaves out the host's, tunnelling, recrossing, expansion, melting and changes of phase. The theory fails where a barrier is under a few kT, and an error of 0.1 eV is 0.75 decades at 400 °C. The activation energy and D₀ are those of the tangent to ln D against 1/kT. The permeability is the interstitials' steady flux times a film's thickness, with 1 bar of each named gas on one side and no guest on the other. It assumes a dilute solution, surfaces in equilibrium with the gases, and that no compound of the guest forms, so under a reactive gas it's only a coefficient, to be scaled down to the guest's real activity. A relaxation volume is the defect's swelling of the crystal at a fixed shape: the rise in the cell's pressure times its volume, over the bulk modulus for an even scaling of the perfect crystal. A free crystal's can differ much where the crystal is anisotropic or its atoms shift under pressure, and a small one even in sign. The strain energy is roughly what the even swelling would release, and hasn't been taken off.", "known_errors": "We found no sound measurement for this sort of guest and host, so these values are unchecked. In tests, a still finer mesh moved barriers by up to 0.04 eV (3%) in eight cases, harder datasets at 600 eV by up to 0.01 eV (1%) in six, and a self-consistent density by as much in five. The fine mesh's own correction can be 0.2 eV (about 10%), so the path that the coarse one chose may not be quite the lowest. The cell's size wasn't tested. Relaxation volumes come from the coarse mesh, and were up to 12% off for five interstitials, and probably about 20% for copper's vacancy, though one doubtful test gave 50%. A hop that seemed to lie well under the highest had only one single point, which can miss its top.", "doubts": ["Some of these results are doubtful; see the notes after them."], "host": {"name": "ZrSi₂", "structure": "ZrSi₂ type (C49)", "space_group": "Cmcm (63)", "r²SCAN lattice constants, Å": [3.688, 14.867, 3.666], "r²SCAN bulk modulus, under a uniform stretch with no relaxation, GPa": 136, "supercell": "120 sites, about 14 Å or more from their images", "formation energy, eV per atom": {"r²SCAN": -0.66, "r²SCAN+rVV10": -0.68, "PBEsol": -0.76, "RPBE": -0.63}, "r²SCAN mean Bader charges, e": {"Zr": 1.41, "Si": -0.71}}, "traps": "In r²SCAN, the Si vacancy binds this guest by 3.62 eV. In r²SCAN, the Zr vacancy binds this guest by 3.35 eV. With vacancies in equilibrium, r²SCAN has at most about 10^-21 of the guests as interstitials at 400 °C. So a measured diffusivity would be that much lower, unless the guest moves faster with vacancies, which wasn't calculated. Such traps lower the effective diffusivity, but not the steady permeation by interstitials.", "values": {"migration barrier along [1 0 0], eV": {"static": {"r²SCAN": 0.8, "r²SCAN+rVV10": 0.82, "PBEsol": 0.78, "RPBE": 0.7}, "with zero-point energies": {"r²SCAN": 0.78, "r²SCAN+rVV10": 0.81, "PBEsol": 0.76, "RPBE": 0.69}}, "migration barrier within the (0 1 0) plane, eV": {"static": {"r²SCAN": 0.82, "r²SCAN+rVV10": 0.85, "PBEsol": 0.79, "RPBE": 0.71}, "with zero-point energies": {"r²SCAN": 0.81, "r²SCAN+rVV10": 0.83, "PBEsol": 0.78, "RPBE": 0.7}}, "migration barrier in all three dimensions, eV": {"static": {"r²SCAN": 3.75, "r²SCAN+rVV10": 3.78, "PBEsol": 3.55, "RPBE": 3.53}, "with zero-point energies": {"r²SCAN": 3.74, "r²SCAN+rVV10": 3.78, "PBEsol": 3.55, "RPBE": 3.53}}, "agreement": "r²SCAN, r²SCAN+rVV10, PBEsol and RPBE put the lowest static barrier from 0.70 to 0.82 eV, a spread of 15% of r²SCAN's value.", "diffusivity in the fastest direction": {"direction, in r²SCAN at 400 °C": "along [1 0 0]", "log₁₀ D, with D in m²/s": {"100 °C": {"r²SCAN": -17.8, "r²SCAN+rVV10": -18.2, "PBEsol": -17.6, "RPBE": -16.5}, "400 °C": {"r²SCAN": -13.0, "r²SCAN+rVV10": -13.2, "PBEsol": -12.9, "RPBE": -12.3}, "800 °C": {"r²SCAN": -10.8, "r²SCAN+rVV10": -11.0, "PBEsol": -10.8, "RPBE": -10.4}}, "activation energy at 400 °C, eV": {"r²SCAN": 0.79, "r²SCAN+rVV10": 0.82, "PBEsol": 0.77, "RPBE": 0.69}, "log₁₀ D₀ at 400 °C, with D₀ in m²/s": {"r²SCAN": -7.1, "r²SCAN+rVV10": -7.1, "PBEsol": -7.1, "RPBE": -7.1}}, "diffusivity in the slowest direction": {"direction, in r²SCAN at 400 °C": "along [0 1 0]", "log₁₀ D, with D in m²/s": {"100 °C": {"r²SCAN": -57.1, "r²SCAN+rVV10": -57.6, "PBEsol": -54.8, "RPBE": -54.2}, "400 °C": {"r²SCAN": -34.6, "r²SCAN+rVV10": -34.8, "PBEsol": -33.4, "RPBE": -32.9}, "800 °C": {"r²SCAN": -24.1, "r²SCAN+rVV10": -24.2, "PBEsol": -23.5, "RPBE": -23.1}}, "activation energy at 400 °C, eV": {"r²SCAN": 3.75, "r²SCAN+rVV10": 3.78, "PBEsol": 3.55, "RPBE": 3.54}, "log₁₀ D₀ at 400 °C, with D₀ in m²/s": {"r²SCAN": -6.5, "r²SCAN+rVV10": -6.5, "PBEsol": -6.8, "RPBE": -6.5}}, "log₁₀ of the permeability in the fastest direction, in atoms m⁻¹ s⁻¹": {"under Ar": {"100 °C": {"r²SCAN": -106.4, "r²SCAN+rVV10": -105.6, "PBEsol": -105.5, "RPBE": -108.2}, "400 °C": {"r²SCAN": -52.3, "r²SCAN+rVV10": -51.8, "PBEsol": -51.8, "RPBE": -53.3}, "800 °C": {"r²SCAN": -27.2, "r²SCAN+rVV10": -26.9, "PBEsol": -26.8, "RPBE": -27.8}}}}, "the lowest form, in r²SCAN": {"form": "The guest is on a site of Si, 0.69 Å from its centre. An atom of Si (2.7 Å from the guest) lies off the sites, or shares one.", "guest's nearest atoms' distances, Å": {"Zr": [2.46, 2.62], "Si": [2.66, 2.81, 2.81, 2.99, 2.99, 3.05, 3.05]}, "guest's Bader charge, e": -0.23, "guest's Bader volume, Å³": 15.7, "quanta of the guest's vibrations, meV": [20, 23, 44], "relaxation volume, Å³": 27.4, "strain energy of the fixed cell, eV": 0.16, "atoms around the guest (x y z from it, Å)": "Zr -1.87 -1.61 0.00; Zr 2.20 -1.42 0.00; Si 2.09 1.64 0.00; Si -1.85 0.70 -2.00; Si -1.85 0.70 2.00; Si 0.19 -2.36 -1.83; Si 0.19 -2.36 1.83; Si 2.10 0.67 -2.11; Si 2.10 0.67 2.11; Zr 0.26 2.86 -1.86; Zr 0.26 2.86 1.86"}, "the highest saddle for travel along [1 0 0], in r²SCAN": {"on a hop in which": "an atom of Si moves 1.78 Å and the guest moves 1.3 Å", "form": "The guest lies 0.85 Å from the nearest site, which is one of Si. Sites with no atom of their own within 0.7 Å: Si (0.8 Å from the guest), Si (1.8 Å from the guest). An atom of Si (2.7 Å from the guest) lies off the sites, or shares one. An atom of Si (2.7 Å from the guest) lies off the sites, or shares one.", "guest's nearest atoms' distances, Å": {"Zr": [2.59, 2.8, 3.31], "Si": [2.67, 2.73, 2.89, 3.01, 3.19, 3.19, 3.28, 3.28]}, "guest's Bader charge, e": -0.22, "guest's Bader volume, Å³": 16.6, "quanta of the guest's vibrations, meV": [20, 22, 35], "relaxation volume, Å³": 29.0, "strain energy of the fixed cell, eV": 0.18, "atoms around the guest (x y z from it, Å)": "Zr 0.55 2.14 -1.34; Si -1.42 0.36 -2.24; Si 0.54 -0.96 2.50; Zr -1.35 -2.33 0.78; Si 2.58 -0.10 -1.30; Si -1.61 -0.08 2.54; Si 0.71 -0.11 -3.10; Si -1.27 2.86 0.64; Si 0.50 -3.03 -1.15; Si -3.22 -0.11 0.64; Zr 0.52 1.99 2.60; Zr 2.41 -2.26 0.69"}, "the highest saddle for travel within the (0 1 0) plane, in r²SCAN": {"on a hop in which": "an atom of Si moves 1.75 Å and the guest moves 1.28 Å", "form": "The guest lies 0.92 Å from the nearest site, which is one of Si. Sites with no atom of their own within 0.7 Å: Si (0.9 Å from the guest), Si (1.7 Å from the guest). An atom of Si (2.7 Å from the guest) lies off the sites, or shares one. An atom of Si (2.8 Å from the guest) lies off the sites, or shares one.", "guest's nearest atoms' distances, Å": {"Zr": [2.51, 2.95], "Si": [2.74, 2.78, 2.86, 3.08, 3.1, 3.12]}, "guest's Bader charge, e": -0.21, "guest's Bader volume, Å³": 16.8, "quanta of the guest's vibrations, meV": [19, 22, 35], "relaxation volume, Å³": 29.3, "strain energy of the fixed cell, eV": 0.18, "atoms around the guest (x y z from it, Å)": "Zr -1.27 -2.07 -0.64; Si -1.20 0.74 2.34; Si 2.48 1.11 -0.56; Si -1.28 0.21 -2.55; Zr 0.82 2.48 1.38; Si 2.66 0.19 1.53; Si 0.68 -2.74 1.28; Si -3.06 0.19 -0.57; Zr 2.65 -1.88 -0.54; Si 0.88 0.19 3.23; Si -1.09 3.15 -0.52; Zr 0.75 2.39 -2.40"}, "the highest saddle for travel in all three dimensions, in r²SCAN": {"on a hop in which": "an atom of Si moves 2.18 Å, the guest moves 1.82 Å and an atom of Si moves 1.23 Å", "form": "The guest lies 1.5 Å from the nearest site, which is one of Si. Sites with no atom of their own within 0.7 Å: Si (1.5 Å from the guest), Si (2.2 Å from the guest). An atom of Si (2.5 Å from the guest) lies off the sites, or shares one. An atom of Si (2.7 Å from the guest) lies off the sites, or shares one.", "guest's nearest atoms' distances, Å": {"Zr": [2.47, 2.47, 2.51], "Si": [2.53, 2.75, 2.91, 2.91, 3.07, 3.07, 3.14]}, "guest's Bader charge, e": -0.3, "guest's Bader volume, Å³": 14.7, "quanta of the guest's vibrations across the path, meV": [38, 39], "relaxation volume, Å³": 36.6, "strain energy of the fixed cell, eV": 0.28, "atoms around the guest (x y z from it, Å)": "Zr 0.44 -1.12 2.16; Zr 0.44 -1.12 -2.16; Zr 0.29 2.50 0.00; Si -2.52 0.22 0.00; Si 2.19 -1.65 0.00; Si -1.65 1.53 -1.85; Si -1.65 1.53 1.85; Si 2.15 1.29 -1.77; Si 2.15 1.29 1.77; Si 0.24 -3.13 0.00"}, "path": {"about": "These hops can be repeated without end, with any steps between forms that differ by under 0.35 Å, which are taken to have no barrier and aren't listed. Energies here are r²SCAN's with the quicker settings, which can be 0.1 eV or more off, over form A, which is the lowest. A form with no energy wasn't fully relaxed in DFT, and its shape may be a learned potential's. A is in none of these hops, so the barrier includes their forms' height over it, and reaching them from A may cost more.", "forms": {"A": {"energy, eV": 0.0, "form": "The guest is on a site of Si, 0.69 Å from its centre. An atom of Si (2.7 Å from the guest) lies off the sites, or shares one.", "guest's nearest atoms' distances, Å": {"Zr": [2.46, 2.62], "Si": [2.66, 2.81, 2.81, 2.99, 2.99, 3.05, 3.05]}}, "B": {"energy, eV": 0.05, "form": "The guest is on a site of Si, 0.66 Å from its centre. An atom of Si (2.7 Å from the guest) lies off the sites, or shares one.", "guest's nearest atoms' distances, Å": {"Zr": [2.47, 2.65], "Si": [2.65, 2.79, 2.79, 3.04, 3.04, 3.06, 3.06]}}, "C": {"energy, eV": null, "form": "The guest lies 1.3 Å from the nearest site, which is one of Si. Sites with no atom of their own within 0.7 Å: Si (1.3 Å from the guest), Si (1.3 Å from the guest). An atom of Si (2.9 Å from the guest) lies off the sites, or shares one. An atom of Si (2.9 Å from the guest) lies off the sites, or shares one.", "guest's nearest atoms' distances, Å": {"Zr": [2.65, 2.65], "Si": [2.93, 2.94, 3.06, 3.07, 3.07, 3.08, 3.2, 3.21]}}}, "hops": [{"from": "B", "to": "C", "in which": "an atom of Si moves 1.78 Å and the guest moves 1.3 Å", "top, eV": 0.77}, {"from": "C", "to": "B", "in which": "an atom of Si moves 1.78 Å and the guest moves 1.3 Å", "top, eV": 0.77}]}, "notes_on_the_results": {"doubts": ["The fixed cell holds 0.28 eV of strain with the highest saddle of a further direction, and in a larger one its energy would probably be lower by half of that or more.", "At a limiting saddle it's mostly the host's atoms that move, so its prefactor assumes a quantum of 20 meV for them."]}, "run_times": ["a perfect crystal, relaxed in r²SCAN in VASP, 4 runs (2 to 6 atoms): 74 to 1,151 s each on 32 vCPUs (AMD EPYC, Intel Xeon).", "a perfect crystal, relaxed in PBEsol in VASP, 3 runs (2 to 6 atoms): 35 to 1,003 s each on 32 vCPUs (AMD EPYC).", "a perfect crystal, relaxed in RPBE in VASP, 3 runs (2 to 6 atoms): 33 to 723 s each on 32 vCPUs (AMD EPYC, Intel Xeon).", "a perfect crystal, relaxed in r²SCAN+rVV10 in VASP, 3 runs (2 to 6 atoms): 77 to 1,486 s each on 32 vCPUs (AMD EPYC).", "a reference gas, relaxed in r²SCAN in VASP, with its vibrations (1 atoms): 55 s on 16 vCPUs (AMD EPYC).", "a reference gas, relaxed in PBEsol in VASP, with its vibrations (1 atoms): 25 s on 16 vCPUs (Intel Xeon).", "a reference gas, relaxed in RPBE in VASP, with its vibrations (1 atoms): 31 s on 16 vCPUs (AMD EPYC).", "a reference gas, relaxed in r²SCAN+rVV10 in VASP, with its vibrations (1 atoms): 80 s on 16 vCPUs (Intel Xeon).", "single points in r²SCAN and r²SCAN+rVV10 in VASP, with Bader charges by critic2, and r²SCAN's levels on the fine mesh, 9 runs (120 to 121 atoms): 3,557 to 12,489 s each on 32 vCPUs (AMD EPYC, Intel Xeon).", "a PBEsol single point in VASP, on the coarse mesh, 9 runs (120 to 121 atoms): 739 to 1,079 s each on 16 vCPUs (AMD EPYC, Intel Xeon).", "a RPBE single point in VASP, on the coarse mesh, 9 runs (120 to 121 atoms): 636 to 1,291 s each on 16 vCPUs (AMD EPYC).", "a search for forms and paths with the learned potential PET-MAD-S 1.6, which only proposes structures (121 atoms): 1,623 s on 8 vCPUs (AMD EPYC).", "a search for forms and paths with the learned potential PET-OMat-S 1.0, which only proposes structures (121 atoms): 1,035 s on 8 vCPUs (AMD EPYC).", "the choice of the next runs, with any further paths from the learned potential PET-MAD-S 1.6, 9 runs: 2 to 334 s each on 4 vCPUs (AMD EPYC, Intel Xeon).", "a r²SCAN single point in VASP, to screen a proposed structure, 71 runs (121 atoms): 646 to 3,006 s each on 16 vCPUs (AMD EPYC, Intel Xeon).", "a r²SCAN relaxation in VASP, with the guest's force constants, 2 runs (121 atoms): 2,392 to 3,292 s each on 32 vCPUs (AMD EPYC, Intel Xeon).", "a r²SCAN search for a saddle in VASP, with the guest's force constants and a descent to its ends, 7 runs (121 atoms): 2,653 to 11,170 s each on 32 vCPUs (AMD EPYC, Intel Xeon).", "PBEsol single points in VASP, with and without spin, 2 runs (121 atoms): 2,111 to 2,563 s each on 16 vCPUs (AMD EPYC, Intel Xeon)."]}